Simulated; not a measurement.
{"reaction": "Ru(dmpd)2 + Si(OH)(NH2)3 → Ru(OSi(NH2)3)(dmpd) + Hdmpd", "site": "Si(OH)(NH2)3 stands for a silanol on nitride. The surface is silicon nitride.", "what": "Exchange. It breaks Ru–C and H–O, and makes Ru–O and H–C.", "abbreviations": {"dmpd": "2,4-dimethylpentadienyl, C7H11", "Hdmpd": "2,4-dimethyl-1,3-pentadiene, C7H12"}, "about": "In area-selective deposition, unwanted growth often starts at a few sites or flaws of the surface that should stay bare. This is one first reaction at such a site, of a precursor, a fragment of one, an inhibitor, a co-reactant or a by-product. The second reactant is a small molecule that stands for one site of a surface, and its other groups only cap the bonds that would go on into the solid. It's free in the gas, so it lacks the solid's stiffness, crowding and neighbouring sites, and a cap that bends round and binds can set a value or a trend. Each molecule is taken as a monomer, though some dimerise, as many of Al's do. The entropies and rates are those of two free molecules, so they don't give a chance of sticking to a surface. The reaction was listed by rule, so the same pair may react faster in another way, and its molecules may never have been made. A complex may be held by a cap, and needn't be the lowest. Formulas show which atoms were joined at the start, and no multiple bonds.", "method": {"program": "PySCF 2.15.1, in Gaussian basis sets with density fitting. Elements beyond Kr have scalar-relativistic core potentials, and lighter ones no relativity.", "search": "The learned potential OrbMol-v2 searched each molecule's shapes, conformers and spins. It sought the path from random guesses with the bonds half made, and by drawing the free molecules together, and followed each saddle down on both sides. Isomers of one complex are taken to interconvert freely.", "structures": "The lowest few forms of each molecule and the lowest path's saddles were relaxed in ωB97X-D3(BJ), in def2-TZVP with def2-SVP on C and H. So were that path's intermediates, and the reactants' complex and the deepest one where the potential binds them by over 34 kJ/mol, in one whole spin. That functional also gave the harmonic vibrations (by finite differences), the dipoles, the Mayer bond orders and the Hirshfeld charges, whose free atoms are spherical, spin-restricted Hartree–Fock ones.", "energies": "Single points on those structures in def2-TZVPD, with no counterpoise correction. ωB97M-V is the main method, and each molecule has the spin that is lowest in it. Open shells are unrestricted, and so is a singlet saddle, pair's complex or molecule with a partly filled d shell, where ωB97X-D3(BJ) finds that lower. Those states were tested for stability only in that functional, from which the others start. The d⁰ molecules of Cr, Ru and Os were tested too, unless a doubt says otherwise, but are taken as open shells only where all four functionals prefer that by 8 kJ/mol or more, since exact exchange favours it. Other singlet molecules are restricted and untested. r²SCAN has no exact exchange, and usually puts barriers too low. Spin–orbit coupling is left out, but for the levels of free O, OH and halogen atoms, which are from separate first-order PBE0 runs in our DFT code.", "thermal_terms": "Ideal gases at 1 bar, of rigid rotors with unscaled harmonic vibrations, each in one conformer. The entropy of modes under about 100 cm⁻¹ is damped by Grimme's formula. All the methods share these terms.", "rates": "Transition-state theory from the free reactants over each saddle, with Eckart's tunnelling. That is in series with their meeting, as hard spheres 5 Å across, and with the products' parting, by detailed balance with such a meeting (or for a single product, with its falling apart at kT/h). They're forward rates, in the limit of high pressure, with any complex in a steady state. An error of 10 kJ/mol changes one eightfold at 300 °C. The shared entropies' error can be tenfold too, and isn't in the spread."}, "known_errors": ["Against measurements on small molecules, ωB97M-V missed three of our five marks. Its reaction enthalpies are off by 7 kJ/mol on average (8%) in 27 cases with no transition metal, which passed, and by 20 (24%) in 14 with one, which missed. Its 16 rates of abstraction are off threefold on average, which passed. Its 12 other rates are off twentyfold, and their changes between like cases by 106%, which missed. The worst are its only two of transition metals: Ti(NMe2)4 with NH3 is ten million times too slow, for no known reason, and Fe(CO)4 with H2, which changes spin, 20,000 times too fast. Its 20 activation energies are off by 7 kJ/mol (42%), which missed. In that order CCSD(T), which lacks that Ti case, is off by 6%, 16%, elevenfold, eightfold and 21%. Four more cases have no calculated rate. Nearly all the rates are of silanes and germanes, and none is of Mo, W, Ru, Rh or Ir, nor of an exchange between centres, a silylation, an addition to an oxo or a transfer of O.", "In 47 random cases with a rate, most of them small, a separate search from other random starts gave one over ten times higher in 1 (2%), by 300,000 times, and over ten times lower in 2.", "DFT refines only the potential's lowest saddle for a stage, unless that fails. ", "No site's model was checked against a measurement on a surface. So a small difference between two sites may be chance."], "molecules": {"Ru(dmpd)2": {"spin": "singlet", "reacting_bonds": ["Ru–C 2.15 Å, order 0.51; summed over that group's 5 donor atoms, 2.79"], "charges_e": ["Ru +0.38"], "dipole_D": 2.13, "symmetry_number": 2}, "Si(OH)(NH2)3": {"spin": "singlet", "reacting_bonds": ["H–O 0.96 Å, order 0.94"], "dipole_D": 1.44, "symmetry_number": 1}, "Ru(OSi(NH2)3)(dmpd)": {"spin": "singlet", "reacting_bonds": ["Ru–O 2.01 Å, order 0.58"], "charges_e": ["Ru +0.39"], "dipole_D": 3.11, "symmetry_number": 1}, "Hdmpd": {"spin": "singlet", "reacting_bonds": ["H–C 1.10 Å, order 0.96"], "dipole_D": 0.53, "symmetry_number": 1}}, "reaction_enthalpy_at_298_K_kJ_mol": {"ωB97M-V": 85.1, "PW6B95-D3(BJ)": 82.7, "PBE0-D3(BJ)": 88.7, "r²SCAN-D4": 81.2, "range": "7.5 kJ/mol, 9% of their mean size", "signs": "agree"}, "of_which_zero_point_kJ_mol": -3.1, "reaction_entropy_at_298_K_J_mol_K": 47.9, "ωB97M-V_reaction_free_energy_at_1_bar_kJ_mol": {"100 °C": 68.2, "200 °C": 65.2, "300 °C": 62.5, "400 °C": 60.2}, "paths": [{"whole_spin": "singlet", "tries": 248, "path": "The lowest found. A lower one may exist.", "stages": [{"saddle_between": "the reactants' complex and the products' complex, by descents on the potential, whose saddle is like this one", "imaginary_mode_cm-1": "1332i", "enthalpy_over_the_free_reactants_at_298_K_kJ_mol": {"ωB97M-V": 63.6, "PW6B95-D3(BJ)": 61.5, "PBE0-D3(BJ)": 52.3, "r²SCAN-D4": 33.9, "range": "29.7 kJ/mol, 56% of their mean size", "signs": "agree"}, "of_which_zero_point_kJ_mol": -9.4, "entropy_at_298_K_J_mol_K": -191.2, "parting": ["Ru–C 2.15 Å, order 0.52; summed over that group's 5 donor atoms, 1.83", "H–O 1.24 Å, order 0.37"], "forming": ["Ru–O 2.09 Å, order 0.32", "H–C 1.35 Å, order 0.60"], "charge_on_the_first_reactants_atoms_e": 0.11, "structure_Å": "Ru 0.00 0.00 0.00; C 1.83 -0.49 1.08; H 2.78 -0.63 0.56; H 1.54 -1.31 1.73; C 1.44 0.86 1.34; C 2.35 2.00 0.95; H 2.94 2.30 1.84; H 1.79 2.88 0.61; H 3.07 1.71 0.17; C 0.17 1.21 1.93; H -0.12 2.25 1.77; C -0.68 0.49 2.81; C -0.43 -0.77 3.38; H -1.13 -1.10 4.15; H 0.61 -1.06 3.56; C -2.05 1.07 3.03; H -2.28 1.14 4.11; H -2.17 2.07 2.58; H -2.81 0.40 2.58; C 0.32 -1.06 -1.82; H -0.63 -1.30 -2.30; H 1.03 -1.89 -1.82; C 0.93 0.23 -1.91; C 2.41 0.33 -2.22; H 2.84 1.28 -1.90; H 2.96 -0.49 -1.75; H 2.55 0.24 -3.31; C 0.22 1.43 -1.62; H 0.82 2.35 -1.61; C -1.10 1.52 -1.08; C -1.93 0.38 -0.93; H -2.81 0.52 -0.30; H -2.06 -0.34 -1.74; C -1.54 2.86 -0.53; H -2.09 3.41 -1.31; H -2.22 2.73 0.32; H -0.69 3.48 -0.21; N -1.46 -4.01 1.96; H -1.94 -3.54 2.70; H -1.70 -4.99 1.93; Si -1.09 -3.18 0.49; N -2.28 -3.02 -0.74; H -2.68 -3.85 -1.15; H -2.97 -2.29 -0.65; N 0.12 -4.16 -0.22; H 0.87 -4.52 0.34; H 0.40 -4.00 -1.18; O -0.75 -1.67 1.01; H -0.68 -1.42 2.22"}], "lowest_complexes_found": [{"what": "the reactants' complex", "enthalpy_over_the_free_reactants_at_298_K_kJ_mol": {"ωB97M-V": -23.7, "PW6B95-D3(BJ)": -23.9, "PBE0-D3(BJ)": -21.9, "r²SCAN-D4": -21.1, "range": "2.8 kJ/mol, 12% of their mean size", "signs": "agree"}, "entropy_at_298_K_J_mol_K": -180.7, "parting": ["Ru–C 2.16 Å, order 0.72; summed over that group's 5 donor atoms, 2.72", "H–O 0.97 Å, order 0.85"], "forming": ["Ru–O 3.69 Å, order 0.02", "H–C 2.31 Å, order 0.05"], "charge_on_the_first_reactants_atoms_e": 0.04}]}], "rates": {"°C": [100, 200, 300, 400], "log10_rate_constant_cm3_per_molecule_and_s": {"ωB97M-V": [-25.5, -23.5, -22.3, -21.3], "PW6B95-D3(BJ)": [-25.2, -23.3, -22.1, -21.2], "PBE0-D3(BJ)": [-23.9, -22.3, -21.2, -20.5], "r²SCAN-D4": [-21.3, -20.2, -19.5, -19.0], "range": [4.2, 3.3, 2.8, 2.3]}, "ωB97M-V_log10_chance_per_collision": [-15.9, -14.0, -12.8, -11.9], "ωB97M-V_limited_at_300_°C_by": "a saddle", "ωB97M-V_tunnelling_factor_at_the_highest_saddle": [1.0, 1.0, 1.0, 1.0]}, "doubts": ["Some of these results are doubtful; see the notes after them."], "notes_on_the_results": {"doubts": ["In the product the new group has bent back and binds the metal again (Ru–N 2.19 Å, order 0.38), which lowers its enthalpy and entropy. A surface may not allow that, unless it's by a neighbouring group of the site itself."]}, "run_times": ["search over shapes, conformers and spins, with the learned potential OrbMol-v2, 2 runs (30 to 37 atoms): 249 to 268 s each on 16 vCPUs (AMD EPYC).", "ωB97X-D3(BJ) relaxations and vibrations, and single points in four functionals, in PySCF, 2 runs (30 to 37 atoms): 4,884 to 5,352 s each on 16 vCPUs (AMD EPYC).", "search over shapes, conformers and spins, with the learned potential OrbMol-v2, 2 runs (12 to 19 atoms): 25 to 59 s each on 4 vCPUs (AMD EPYC, Intel Xeon).", "ωB97X-D3(BJ) relaxations and vibrations, and single points in four functionals, in PySCF, 2 runs (12 to 19 atoms): 212 to 554 s each on 8 vCPUs (AMD EPYC).", "search for a reaction's path, with the learned potential OrbMol-v2 (49 atoms): 7,557 s on 16 vCPUs (AMD EPYC).", "ωB97X-D3(BJ) saddle search and vibrations, and single points in four functionals, in PySCF (49 atoms): 16,709 s on 32 vCPUs (AMD EPYC).", "ωB97X-D3(BJ) relaxation of a complex, its vibrations, and single points in four functionals, in PySCF (49 atoms): 24,901 s on 32 vCPUs (AMD EPYC).", "search for a reaction's path, with the learned potential OrbMol-v2 (49 atoms): 3,616 s on 32 vCPUs (AMD EPYC)."]}